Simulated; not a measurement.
{"formula": "CeMn2Al10", "space_group": "Cmcm", "property": "Bader charges", "method": {"name": "r²SCAN, with Bader's analysis of the density", "program": "our DFT code", "known_error": "In our tests on over 100 crystals, our DFT code's and VASP's mean charges of an element differed by 0.01 e in the median, and by about 0.3 e at most, in perchlorates, where our DFT code's match a calculation with all the electrons."}, "notes": ["Sites are numbered by element in the order of the structure's list, and are given only where an element's atoms differ by 0.05 e or more.", "A Bader charge is not an oxidation state: in a salt it's usually smaller, and in an alloy it also counts how the atoms share the space.", "Our own script averages the atoms' charges, and gives any maximum of the density on a bond between two like atoms of a non-metal or metalloid to those atoms.", "Electrons between the atoms, as in an electride, count as an atom's unless the density has a maximum there.", "The remaining notes are on the crystal's structure and ground state.", "r²SCAN leaves the 4f electron of trivalent Ce at the Fermi level, which can make an insulator a metal. A partly filled 4f shell has several states in r²SCAN, and a calculation can end in one that is up to 0.1 eV per atom above the lowest.", "r²SCAN can give a metal moments that are too large, or that the real one lacks, and can choose the wrong order."], "values": {"mean_charges_e": {"Ce": 1.24, "Mn": -1.79, "Al": 0.23}, "charges_of_unlike_sites_e": {"Al1": 0.37, "Al2": 0.15, "Al3": 0.22, "Al4": 0.19, "Al5": 0.24}, "mean_basin_volumes_Å3": {"Ce": 20.8, "Mn": 20.7, "Al": 14.9}}, "structure": {"cell": {"a": 9.024, "b": 10.285, "c": 9.126}, "sites": [["Ce", "4c", 0, 0.121, 0.25], ["Mn", "8d", 0.25, 0.25, 0], ["Al", "8e", 0.2289, 0, 0], ["Al", "8f", 0, 0.161, 0.599], ["Al", "8f", 0, 0.3777, 0.0494], ["Al", "8g", 0.1506, 0.6272, 0.25], ["Al", "8g", 0.2328, 0.3636, 0.25]], "relaxed_in": "r²SCAN", "starting_structure": "a guess, made by putting other elements into another crystal's structure, and relaxing or resizing it with learned potentials"}, "ground_state": {"method": "r²SCAN", "program": "our DFT code", "energy_above_hull_meV_per_atom": 0, "magnetic_order": "antiferromagnetic"}, "run_times": {"this_property": ["Our DFT code, r²SCAN single point with Bader charges (52 atoms, 120 k-points, spin-polarised): 16 min on 16 vCPUs (Intel Xeon)."]}}